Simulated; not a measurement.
{"formula": "Ca4Bi2O9", "space_group": "P2_1/c", "property": "band gap", "method": {"name": "HSE06, without phonons or spin–orbit coupling, but for the values that name the coupling", "program": "dft", "known_error": "In our tests on 150 semiconductors to which it gave 1 to 4 eV, HSE06 missed the measured gap by 0.3 eV on average, and was up to about 1 eV too narrow in ionic ones."}, "notes": ["The change that spin–orbit coupling makes to the gap is from HSE06 made self-consistent with it.", "Coordinates of k are in the reciprocal axes of the conventional cell."], "values": {"band_gap_eV": 2.47, "gap_type": "indirect", "valence_top_at": "zone-boundary point k = (0.5, 0, 0)", "conduction_bottom_at": "Γ", "least_direct_gap_eV": 2.52, "least_direct_gap_at": "Γ", "band_gap_with_spin_orbit_eV": 2.51, "least_direct_gap_with_spin_orbit_eV": 2.55}, "structure": {"cell": {"a": 8.156, "b": 5.914, "c": 18.816, "beta": 115}, "sites": [["Ca", "4e", 0.0617, 0.0606, 0.8251], ["Ca", "4e", 0.1614, 0.5005, 0.1686], ["Ca", "4e", 0.2386, 0.5554, 0.0077], ["Ca", "4e", 0.4057, 0.057, 0.1671], ["Bi", "2a", 0, 0, 0], ["Bi", "2b", 0.5, 0, 0], ["Bi", "4e", 0.3323, 0.5073, 0.8366], ["O", "4e", 0.0989, 0.1992, 0.556], ["O", "4e", 0.1502, 0.0676, 0.3818], ["O", "4e", 0.1519, 0.6695, 0.6023], ["O", "4e", 0.1852, 0.1852, 0.2388], ["O", "4e", 0.2025, 0.7029, 0.2782], ["O", "4e", 0.2166, 0.5561, 0.4579], ["O", "4e", 0.465, 0.0535, 0.7008], ["O", "4e", 0.4865, 0.2059, 0.9041], ["O", "4e", 0.4837, 0.2104, 0.563]], "relaxed_in": "r²SCAN", "starting_structure": "a guess, made by putting other elements into another crystal's structure, and relaxing or resizing it with learned potentials"}, "ground_state": {"method": "r²SCAN", "program": "dft", "energy_above_hull_meV_per_atom": 0, "band_gap_eV": 1.58, "band_gap_with_spin_orbit_eV": 1.61, "magnetic_order": "none"}, "run_times": {"this_property": ["HSE06 single point with band energies, 2 runs (60 atoms): 29 s (6 k-points, bands at 1 k-point) and 65 s (12 k-points, bands at 6 k-points) on 32 vCPUs (Intel Xeon).", "HSE06+SOC single point with band energies (60 atoms, 6 k-points, bands at 1 k-point): 3.8 min on 32 vCPUs (Intel Xeon).", "Together these used 2.9 vCPU-hours."]}}